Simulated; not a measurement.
{"material": "P4₂/nmc ZrO₂(001) on Fd-3m ZnGa₂O₄(100)", "family": "junctions of semiconductors and insulators", "design": {"substrate": "ZnGa2O4", "film": "ZrO2 P4_2/nmc", "fit": 1}, "method": "One abrupt interface between two stoichiometric slabs in vacuum, at 0 K, with the film strained to the substrate. Indices are on the axes of each space group's standard setting. Each crystal was relaxed beforehand in r²SCAN+rVV10 in VASP. The learned potential PET-MAD ranked its faces and endings, and with D3 chose the arrangement, and but for magnetic metals and some other magnets set the film's thinning and inner displacements and each slab's far face, which DFT holds as they are. r²SCAN+rVV10 in our DFT code (PAW, 480 eV, dipole correction) relaxed up to 6 Å on each side of the interface, and the same atoms of each slab alone, for up to three pairs of endings. The values are those of the pair with the highest work of separation less the cost of its two cuts, which is the potential's less what the bare slabs gain in DFT. That pair's bare substrate is then looked up in a table, made once beforehand, of the slabs that this library's calculations relaxed for the same cut of that face. The lowest in the same cell and on the same k-mesh is taken, unless one on another mesh, or in a smaller cell that tiles this one, is clearly lower. Any with more paired anions is passed over. The table's slab is run as it stands, in this cell and on this k-mesh, and here it's 0.38 J/m² lower than the search's own. So the work of separation, the substrate's bare levels and the dipole are that slab's. The bare film is the search's own, and may not be its lowest. The field that carries the joined cell's band edges to the interface is still fitted with the search's own slab. Band edges are those of the unstrained bulk crystals in HSE06, plus any spin–orbit shift, lined up by the atoms' potentials in each slab's middle, and followed to the interface along any field there. The spin–orbit shifts of ZnGa₂O₄ and ZrO₂ are from r²SCAN in VASP. For ZnGa₂O₄, VASP's first run ended with a residual of over 0.02 in its density, so the shifts are a second's, which left the kinetic energy's density unmixed.", "check_against_measurements": {"summary": "The valence offsets were compared with published measurements on 103 pairs, whatever face was measured, and the conduction offsets on 40, many of them derived from measured gaps. They were 0.91 and 0.93 eV off (root mean square). Half of the valence offsets were within 0.38 eV, but 19 missed by over 1 eV, and the worst by 3.9 eV. Sorted afterwards, those with a face that is said to be made neutral by a partly filled plane, or with a warning of a field, did no better than predicting no change, and those with a gap of over 6 eV were about 1.2 eV off. The work and the dipole are unchecked. About a fifth of the library was added after this comparison: most of its magnets, ordered alloys and semimetals, every crystal of over 24 atoms, and those with Pr, Nd or a noble gas.", "properties": {"valence offset": {"bar": "missed, with a mean error in a change of 0.92 eV, against a bar of 0.35 and 1.76 for predicting no change", "least_change_taken_as_resolved": "0.95 eV"}, "conduction offset": {"bar": "missed, with a mean error in a change of 0.70 eV, against a bar of 0.35 and 1.42 for predicting no change", "least_change_taken_as_resolved": "0.95 eV"}}}, "known_limit": "Our DFT code often warns that a k-mesh, which is shifted off Γ, lacks the crystal's symmetry. For 107 bulk crystals with that warning, the HSE06 gaps were within 0.1 eV of VASP's. Its effect on the slabs is untested.", "warnings": ["Nothing tests how far the two crystals would react in time, or whether this interface could be grown. Other faces, endings or oxygen contents can give very different values."], "caution": "Some of these results are doubtful; see the notes after them.", "substrate": {"formula": "ZnGa2O4", "space_group": "Fd-3m", "lattice_lengths_A": [8.322, 8.322, 8.322], "face": "(100)", "cells_in_the_ending": 1, "outer_planes_before_relaxing": "GaO₂, Zn at 1.1 Å, Ga₂O₄ at 2.2 Å (the cut goes through a plane of Ga₂O₄, and leaves it partly filled, with GaO₂)", "on_the_relaxed_bare_face": "each element's outermost atom lies at a depth of 0.0 Å for O, 1.1 Å for Ga and 1.4 Å for Zn", "hse06_gap_eV": 4.41, "r2scan_rvv10_gap_without_spin_orbit_coupling_eV": 3.2, "spin_orbit_coupling_included": true, "bare_ionisation_energy_eV": 8.93, "bare_electron_affinity_eV": 4.51}, "film": {"formula": "ZrO2", "space_group": "P4_2/nmc", "lattice_lengths_A": [3.596, 3.596, 5.201], "face": "(001)", "cells_in_the_ending": 1, "outer_planes_before_relaxing": "O, Zr at 1.0 Å, O at 2.1 Å, O at 2.6 Å", "on_the_relaxed_bare_face": "each element's outermost atom lies at a depth of 0.0 Å for O and 0.8 Å for Zr", "note": "The lattice lengths are the unstrained crystal's, and the bare levels the strained film's.", "hse06_gap_eV": 5.69, "r2scan_rvv10_gap_without_spin_orbit_coupling_eV": 4.58, "spin_orbit_coupling_included": true, "bare_ionisation_energy_eV": 8.54, "bare_electron_affinity_eV": 2.85}, "fit": "5 cells of ZrO₂(001) on 2 of ZnGa₂O₄(100), with [2-10] along [001], in 69.3 Å² and 231 atoms; the film is strained by +3.5% and +3.5% in the plane and −1.2% along its normal", "values": {"valence_offset_eV": null, "conduction_offset_eV": null, "work_of_separation_J_per_m2": null, "shortest_distance_across_A": null, "interface_dipole_eV": null, "alignment": null}, "standard_errors": {"valence_offset_eV": null, "conduction_offset_eV": null, "work_of_separation_J_per_m2": null, "shortest_distance_across_A": null, "interface_dipole_eV": null}, "definitions": {"valence_offset_eV": "The film's valence edge less the substrate's.", "conduction_offset_eV": "The film's conduction edge less the substrate's.", "work_of_separation_J_per_m2": "The energy to part the interface into two relaxed slabs, with the film still strained.", "shortest_distance_across_A": "The shortest distance between an atom of the substrate and one of the film.", "interface_dipole_eV": "How far joining raises the film's levels against the substrate's, from where a common vacuum level puts them.", "standard_errors": "Rough allowances for tied endings or joined cells, a field in a slab, charge in r²SCAN's bands or a semimetal's gap on the k-mesh. They aren't statistical, and leave out the method's own error."}, "search": ["ZnGa₂O₄ ends, before relaxing and in one cell of its face, in GaO₂, Zn at 1.1 Å, Ga₂O₄ at 2.2 Å (the cut goes through a plane of Ga₂O₄, and leaves it partly filled, with GaO₂)", "ZrO₂ ends, before relaxing and in one cell of its face, in O, Zr at 1.0 Å, O at 2.1 Å, O at 2.6 Å"], "other_endings": null, "bonding": null, "structure": {"cell_A": [[5.885, 5.885, 0.0], [-5.885, 5.885, 0.0], [0.0, 0.0, 51.2]], "symbols": "O Ga O Zn O O Ga Ga O O Zn O O Ga Ga O O Zn O O Ga Ga O O Zn O O Ga Ga O O Zn O O Ga Ga O O Zn O O Ga Ga O O Zn O O Ga Ga O O Zn O O Ga Ga O O Zn O Ga O O Ga O Zn O O Ga Ga O O Zn O O Ga Ga O O Zn O O Ga Ga O O Zn O O Ga Ga O O Zn O O Ga Ga O O Zn O O Ga Ga O O Zn O O Ga Ga O O Zn O O Ga Ga O O Zn O Ga O O Zr O O Zr O O Zr O O Zr O O Zr O O Zr O O Zr O O Zr O O Zr O O Zr O O Zr O O Zr O O Zr O O Zr O O Zr O O Zr O O Zr O O Zr O O Zr O O Zr O O Zr O O Zr O O Zr O O Zr O O Zr O O Zr O O Zr O O Zr O O Zr O O Zr O O Zr O O Zr O O Zr O O Zr O O Zr O", "substrate_atoms": 126, "positions_from_the_learned_potential_A": [[1.33, 3.34, 6.89], [-0.07, 4.23, 7.36], [-1.48, 5.25, 7.28], [2.41, 2.98, 8.36], [-0.05, 1.24, 9.21], [0.04, 4.49, 9.29], [-1.54, 5.88, 9.08], [-4.55, 5.91, 9.52], [2.82, 4.59, 9.43], [-3.04, 7.22, 9.3], [-0.01, 2.82, 10.36], [-4.29, 5.92, 11.4], [-1.64, 5.89, 11.24], [-2.92, 7.36, 11.39], [2.95, 4.43, 11.39], [-1.61, 8.83, 11.48], [1.62, 2.93, 11.48], [5.8, 5.88, 12.44], [2.94, 4.28, 13.37], [-2.94, 7.49, 13.37], [1.47, 2.94, 13.47], [-1.47, 8.83, 13.47], [0.0, 1.61, 13.56], [-0.0, 4.28, 13.56], [-2.94, 5.88, 14.51], [-1.34, 8.83, 15.45], [1.34, 2.94, 15.45], [-0.0, 4.41, 15.55], [0.0, 1.47, 15.55], [-4.55, 5.88, 15.64], [-1.34, 5.88, 15.64], [-2.94, 8.83, 16.59], [-0.0, 1.34, 17.53], [-0.0, 4.55, 17.53], [-1.47, 5.88, 17.63], [-4.41, 5.88, 17.63], [2.94, 4.55, 17.72], [-2.94, 7.22, 17.72], [0.0, 2.94, 18.67], [-4.28, 5.88, 19.61], [-1.61, 5.88, 19.61], [-2.94, 7.36, 19.71], [2.94, 4.41, 19.71], [-1.61, 8.83, 19.8], [1.61, 2.94, 19.8], [0.0, 11.77, 20.72], [2.95, 4.3, 21.71], [-2.93, 7.53, 21.68], [1.47, 2.98, 21.8], [-1.45, 8.86, 21.78], [0.02, 1.61, 21.84], [-0.07, 4.27, 21.9], [-2.98, 5.9, 22.72], [-1.27, 8.94, 23.75], [1.32, 2.93, 23.79], [-0.2, 4.33, 23.87], [0.04, 1.39, 23.78], [-4.48, 5.93, 24.0], [-1.48, 5.99, 24.07], [3.0, 3.47, 24.75], [-0.09, 4.13, 25.83], [1.07, 5.54, 25.81], [-2.42, 8.1, 26.12], [1.33, 9.23, 6.89], [-0.07, 10.11, 7.36], [4.41, 5.25, 7.28], [2.41, 8.87, 8.36], [-0.05, 7.13, 9.21], [0.04, 10.37, 9.29], [4.34, 5.88, 9.08], [1.34, 5.91, 9.52], [-3.06, 4.59, 9.43], [2.85, 7.22, 9.3], [-0.01, 8.7, 10.36], [1.6, 5.92, 11.4], [4.25, 5.89, 11.24], [2.97, 7.36, 11.39], [-2.93, 4.43, 11.39], [-1.61, 2.94, 11.48], [1.62, 8.81, 11.48], [-0.08, 5.88, 12.44], [-2.94, 4.28, 13.37], [2.94, 7.49, 13.37], [1.47, 8.83, 13.47], [-1.47, 2.94, 13.47], [-0.0, 7.49, 13.56], [-0.0, 10.16, 13.56], [2.94, 5.88, 14.51], [-1.34, 2.94, 15.45], [1.34, 8.83, 15.45], [-0.0, 10.3, 15.55], [0.0, 7.36, 15.55], [1.34, 5.88, 15.64], [4.55, 5.88, 15.64], [2.94, 8.83, 16.59], [0.0, 7.22, 17.53], [-0.0, 10.43, 17.53], [4.41, 5.88, 17.63], [1.47, 5.88, 17.63], [-2.94, 4.55, 17.72], [2.94, 7.22, 17.72], [0.0, 8.83, 18.67], [1.61, 5.88, 19.61], [4.28, 5.88, 19.61], [2.94, 7.36, 19.71], [-2.94, 4.41, 19.71], [-1.61, 2.94, 19.8], [1.61, 8.83, 19.8], [0.0, 5.88, 20.76], [-2.93, 4.26, 21.68], [2.93, 7.46, 21.7], [1.47, 8.82, 21.78], [-1.49, 2.9, 21.76], [-0.01, 7.48, 21.92], [0.04, 10.17, 21.85], [3.02, 5.89, 22.9], [-1.39, 2.83, 23.76], [1.36, 8.87, 23.75], [0.09, 10.37, 23.83], [-0.01, 7.37, 23.9], [1.25, 5.72, 23.88], [4.67, 5.87, 24.01], [2.88, 8.8, 24.99], [-3.19, 4.53, 26.11], [-2.7, 6.26, 25.62], [0.59, 7.29, 25.74], [-4.13, 7.57, 44.31], [-2.29, 6.96, 43.47], [-1.98, 8.82, 42.67], [1.08, 1.92, 41.58], [1.39, 3.74, 40.74], [3.26, 3.39, 39.86], [1.01, 2.55, 38.95], [-3.01, 8.16, 38.03], [3.46, 4.04, 37.03], [1.11, 2.86, 36.46], [1.7, 4.63, 35.46], [3.47, 4.04, 34.46], [1.11, 2.87, 33.89], [-3.01, 8.16, 32.89], [3.11, 4.16, 31.94], [0.53, 3.06, 31.1], [0.8, 4.89, 30.18], [2.65, 4.52, 29.2], [0.27, 3.27, 28.45], [2.04, 2.53, 27.72], [2.64, 4.87, 26.44], [-0.6, 6.39, 44.31], [1.24, 5.78, 43.47], [1.55, 7.64, 42.67], [-1.27, 6.63, 41.58], [-0.97, 8.45, 40.74], [0.91, 8.1, 39.86], [-1.34, 7.26, 38.95], [0.52, 6.98, 38.03], [1.11, 8.75, 37.03], [-1.24, 7.57, 36.46], [-0.65, 9.34, 35.46], [1.11, 8.75, 34.46], [-1.24, 7.58, 33.89], [0.52, 6.98, 32.89], [0.75, 8.89, 31.91], [-1.83, 7.77, 31.18], [-1.62, 9.62, 30.2], [0.2, 9.26, 29.15], [-2.1, 8.1, 28.71], [-0.43, 7.93, 27.43], [-0.08, 9.71, 26.5], [0.57, 9.92, 44.31], [2.41, 9.31, 43.47], [-3.16, 5.29, 42.67], [-0.1, 10.16, 41.58], [0.21, 0.21, 40.74], [-3.8, 5.74, 39.86], [-0.17, 10.79, 38.95], [-4.19, 4.63, 38.03], [-3.6, 6.39, 37.03], [-0.07, 11.1, 36.46], [0.52, 1.1, 35.46], [-3.59, 6.4, 34.46], [-0.06, 11.11, 33.89], [-4.19, 4.63, 32.89], [-3.91, 6.49, 31.94], [5.18, 5.44, 31.07], [-0.38, 1.4, 30.15], [-4.34, 6.86, 29.24], [5.09, 5.89, 28.44], [-4.92, 5.09, 27.59], [-4.5, 6.83, 26.62], [-1.78, 2.86, 44.31], [0.06, 2.25, 43.47], [0.37, 4.11, 42.67], [-2.45, 3.09, 41.58], [-2.14, 4.92, 40.74], [-0.27, 4.57, 39.86], [-2.52, 3.73, 38.95], [-0.65, 3.45, 38.03], [-0.07, 5.22, 37.03], [-2.42, 4.04, 36.46], [-1.83, 5.81, 35.46], [-0.06, 5.22, 34.46], [-2.42, 4.04, 33.89], [-0.65, 3.45, 32.89], [-0.34, 5.31, 31.98], [-3.03, 4.23, 31.18], [-2.7, 6.06, 30.21], [-0.96, 5.32, 29.39], [-3.31, 4.41, 28.69], [-1.5, 4.08, 27.56], [-1.37, 6.04, 27.05], [2.93, 5.21, 44.31], [-1.12, 10.49, 43.47], [5.08, 6.46, 42.67], [2.26, 5.45, 41.58], [2.56, 7.27, 40.74], [4.44, 6.92, 39.86], [2.19, 6.08, 38.95], [4.05, 5.81, 38.03], [-1.24, 1.69, 37.03], [2.29, 6.39, 36.46], [2.88, 8.16, 35.46], [-1.24, 1.69, 34.46], [2.29, 6.4, 33.89], [4.05, 5.81, 32.89], [-1.5, 1.77, 31.96], [1.61, 6.65, 31.05], [1.88, 8.53, 30.11], [3.74, 7.91, 29.33], [1.35, 7.03, 28.36], [3.27, 6.47, 27.75], [3.7, 8.02, 26.62]], "relaxed_positions_A": [[1.33, 3.34, 6.89], [-0.07, 4.23, 7.36], [-1.48, 5.25, 7.28], [2.41, 2.98, 8.36], [-0.05, 1.24, 9.21], [0.04, 4.49, 9.29], [-1.54, 5.88, 9.08], [-4.55, 5.91, 9.52], [2.82, 4.59, 9.43], [-3.04, 7.22, 9.3], [-0.01, 2.82, 10.36], [-4.29, 5.92, 11.4], [-1.64, 5.89, 11.24], [-2.92, 7.36, 11.39], [2.95, 4.43, 11.39], [-1.61, 8.83, 11.48], [1.62, 2.93, 11.48], [5.8, 5.88, 12.44], [2.94, 4.28, 13.37], [-2.94, 7.49, 13.37], [1.47, 2.94, 13.47], [-1.47, 8.83, 13.47], [0.0, 1.61, 13.56], [0.0, 4.28, 13.56], [-2.94, 5.88, 14.51], [-1.34, 8.83, 15.45], [1.34, 2.94, 15.45], [0.0, 4.41, 15.55], [0.0, 1.47, 15.55], [-4.55, 5.88, 15.64], [-1.34, 5.88, 15.64], [-2.94, 8.83, 16.59], [0.0, 1.34, 17.53], [0.0, 4.55, 17.53], [-1.47, 5.88, 17.63], [-4.41, 5.88, 17.63], [2.94, 4.55, 17.72], [-2.94, 7.22, 17.72], [0.0, 2.94, 18.67], [-4.28, 5.88, 19.61], [-1.61, 5.88, 19.61], [-2.94, 7.36, 19.71], [2.94, 4.41, 19.71], [-1.61, 8.83, 19.8], [1.61, 2.94, 19.8], [0.0, 11.76, 20.73], [2.94, 4.29, 21.7], [-2.93, 7.52, 21.68], [1.47, 2.97, 21.8], [-1.45, 8.85, 21.78], [0.02, 1.6, 21.84], [-0.06, 4.26, 21.9], [-2.99, 5.89, 22.73], [-1.27, 8.92, 23.75], [1.33, 2.91, 23.78], [-0.19, 4.32, 23.88], [0.03, 1.38, 23.78], [-4.51, 5.91, 23.98], [-1.47, 5.99, 24.07], [2.99, 3.47, 24.76], [-0.07, 4.12, 25.82], [1.08, 5.55, 25.81], [-2.37, 8.13, 26.12], [1.33, 9.23, 6.89], [-0.07, 10.11, 7.36], [4.41, 5.25, 7.28], [2.41, 8.87, 8.36], [-0.05, 7.13, 9.21], [0.04, 10.37, 9.29], [4.34, 5.88, 9.08], [1.34, 5.91, 9.52], [-3.06, 4.59, 9.43], [2.85, 7.22, 9.3], [-0.01, 8.7, 10.36], [1.6, 5.92, 11.4], [4.25, 5.89, 11.24], [2.97, 7.36, 11.39], [-2.93, 4.43, 11.39], [-1.61, 2.94, 11.48], [1.62, 8.81, 11.48], [-0.08, 5.88, 12.44], [-2.94, 4.28, 13.37], [2.94, 7.49, 13.37], [1.47, 8.83, 13.47], [-1.47, 2.94, 13.47], [0.0, 7.49, 13.56], [0.0, 10.16, 13.56], [2.94, 5.88, 14.51], [-1.34, 2.94, 15.45], [1.34, 8.83, 15.45], [0.0, 10.3, 15.55], [0.0, 7.36, 15.55], [1.34, 5.88, 15.64], [4.55, 5.88, 15.64], [2.94, 8.83, 16.59], [0.0, 7.22, 17.53], [0.0, 10.43, 17.53], [4.41, 5.88, 17.63], [1.47, 5.88, 17.63], [-2.94, 4.55, 17.72], [2.94, 7.22, 17.72], [0.0, 8.83, 18.67], [1.61, 5.88, 19.61], [4.28, 5.88, 19.61], [2.94, 7.36, 19.71], [-2.94, 4.41, 19.71], [-1.61, 2.94, 19.8], [1.61, 8.83, 19.8], [0.0, 5.87, 20.76], [-2.93, 4.26, 21.68], [2.93, 7.46, 21.69], [1.47, 8.82, 21.78], [-1.48, 2.9, 21.77], [-0.01, 7.48, 21.91], [0.03, 10.17, 21.85], [3.01, 5.89, 22.89], [-1.39, 2.82, 23.75], [1.37, 8.85, 23.75], [0.08, 10.35, 23.88], [0.0, 7.36, 23.89], [1.25, 5.71, 23.88], [4.64, 5.86, 24.0], [2.87, 8.79, 25.0], [-3.14, 4.53, 26.1], [-2.63, 6.28, 25.65], [0.61, 7.3, 25.72], [-4.22, 7.62, 44.26], [-2.38, 7.01, 43.42], [-2.07, 8.87, 42.62], [0.99, 1.97, 41.54], [1.3, 3.8, 40.7], [3.17, 3.44, 39.81], [0.92, 2.61, 38.91], [-3.1, 8.22, 37.98], [3.37, 4.1, 36.98], [1.02, 2.92, 36.42], [1.61, 4.68, 35.42], [3.38, 4.1, 34.41], [1.02, 2.92, 33.84], [-3.1, 8.22, 32.84], [3.06, 4.2, 31.88], [0.55, 3.09, 31.11], [0.84, 4.91, 30.18], [2.69, 4.55, 29.18], [0.29, 3.23, 28.45], [2.08, 2.54, 27.72], [2.64, 4.87, 26.45], [-0.69, 6.45, 44.26], [1.15, 5.84, 43.42], [1.46, 7.7, 42.62], [-1.36, 6.68, 41.54], [-1.06, 8.5, 40.7], [0.82, 8.15, 39.81], [-1.44, 7.32, 38.91], [0.43, 7.04, 37.98], [1.02, 8.8, 36.98], [-1.33, 7.63, 36.42], [-0.75, 9.39, 35.42], [1.02, 8.81, 34.41], [-1.33, 7.63, 33.84], [0.43, 7.04, 32.84], [0.69, 8.93, 31.83], [-1.83, 7.79, 31.18], [-1.58, 9.63, 30.2], [0.23, 9.3, 29.1], [-2.06, 8.12, 28.7], [-0.39, 7.96, 27.41], [-0.04, 9.75, 26.44], [0.48, 9.98, 44.26], [2.32, 9.37, 43.42], [-3.25, 5.34, 42.62], [-0.19, 10.21, 41.54], [0.12, 0.27, 40.7], [-3.89, 5.8, 39.81], [-0.26, 10.85, 38.91], [-4.28, 4.68, 37.98], [-3.69, 6.45, 36.98], [-0.16, 11.16, 36.42], [0.43, 1.15, 35.42], [-3.68, 6.45, 34.41], [-0.16, 11.16, 33.84], [-4.28, 4.68, 32.84], [-3.95, 6.52, 31.88], [5.18, 5.46, 31.06], [-0.34, 1.42, 30.13], [-4.29, 6.86, 29.21], [5.13, 5.92, 28.42], [-4.88, 5.11, 27.57], [-4.44, 6.84, 26.6], [-1.87, 2.92, 44.26], [-0.03, 2.31, 43.42], [0.28, 4.16, 42.62], [-2.54, 3.15, 41.54], [-2.23, 4.97, 40.7], [-0.36, 4.62, 39.81], [-2.61, 3.79, 38.91], [-0.74, 3.51, 37.98], [-0.16, 5.27, 36.98], [-2.51, 4.1, 36.42], [-1.92, 5.86, 35.42], [-0.15, 5.28, 34.41], [-2.51, 4.1, 33.84], [-0.74, 3.51, 32.84], [-0.4, 5.36, 31.92], [-3.02, 4.24, 31.18], [-2.66, 6.06, 30.21], [-0.93, 5.3, 29.37], [-3.28, 4.4, 28.68], [-1.47, 4.07, 27.55], [-1.32, 6.05, 27.05], [2.84, 5.27, 44.26], [-1.21, 10.54, 43.42], [4.99, 6.52, 42.62], [2.17, 5.5, 41.54], [2.47, 7.33, 40.7], [4.35, 6.98, 39.81], [2.1, 6.14, 38.91], [3.96, 5.86, 37.98], [-1.34, 1.74, 36.98], [2.2, 6.45, 36.42], [2.79, 8.21, 35.42], [-1.33, 1.74, 34.41], [2.2, 6.45, 33.84], [3.96, 5.86, 32.84], [-1.52, 1.81, 31.9], [1.62, 6.68, 31.06], [1.91, 8.55, 30.09], [3.75, 7.9, 29.32], [1.36, 7.04, 28.36], [3.29, 6.46, 27.76], [3.72, 8.01, 26.61]], "largest_force_eV_per_A": 0.035}, "notes_on_the_results": {"warnings": ["ZnGa₂O₄'s bare levels, and so the dipole, are those of its partly filled plane, and may be far from a real surface's. So may the line-up, where the crystals hardly bond.", "The joined cell has rearranged, moving an atom of O in ZnGa₂O₄ by 2.7 Å and an atom of O in ZrO₂ by 1.4 Å, and another search could end elsewhere.", "Alone, the slab of ZnGa₂O₄ has rearranged, moving an atom of O by 2.9 Å. Its bare levels are that slab's, and the work is measured against it.", "Alone, the slab of ZrO₂ has rearranged, moving an atom of Zr by 1.4 Å. Its bare levels are that slab's, and the work is measured against it.", "In the joined cell, through much of the slab of ZrO₂, some distances between neighbours have changed by about 0.5 Å beyond any strain, so it may no longer have the structure that is named.", "The method joins the film to the table's slab again only where under 0.5 J/m² of work is left, so this joined cell is the search's own, and may not be the lowest. A lower one would have a higher work, and could have another line-up and dipole.", "The comparison with measurements had each search's own bare slabs and joined cell, so it doesn't test a work that is found this way.", "Another pair of endings ties with the first, in this ranking or in the potential's alone, so its values could have come first."], "why_null": "Values of valence_offset_eV, conduction_offset_eV, work_of_separation_J_per_m2, shortest_distance_across_A, interface_dipole_eV, alignment, other_endings and bonding that aren't known to be sound are left out."}, "run_times": ["structure search with the learned potential PET-MAD and D3 (231 atoms): 875 s on 16 vCPUs (Intel Xeon).", "r²SCAN+rVV10 potentials and edges of a bulk crystal in our DFT code, 2 runs (6 to 14 atoms): 4 s each on 16 vCPUs (AMD EPYC).", "HSE06 band edges of a bulk crystal in our DFT code, 2 runs (6 to 14 atoms): 6 to 18 s each on 16 vCPUs (AMD EPYC, Intel Xeon).", "r²SCAN+rVV10 relaxation of a slab in our DFT code, 5 runs (105 to 231 atoms): 38 to 1,139 s each on 16 vCPUs (AMD EPYC, Intel Xeon).", "r²SCAN+rVV10 single point of a slab in our DFT code, 2 runs (231 atoms): 230 to 360 s each on 60 vCPUs (AMD EPYC).", "r²SCAN+rVV10 single point of a slab in our DFT code, 3 runs (105 to 126 atoms): 80 to 177 s each on 16 vCPUs (AMD EPYC).", "r²SCAN+rVV10 single point of the table's slab in our DFT code (126 atoms): 497 s on 16 vCPUs (Intel Xeon).", "HSE06 band edges of ZnGa₂O₄, at listed points and over the zone, in our DFT code (14 atoms): 19 s on 16 vCPUs (AMD EPYC).", "HSE06 band edges of ZrO₂, at listed points and over the zone, in our DFT code (6 atoms): 6 s on 16 vCPUs (Intel Xeon)."]}